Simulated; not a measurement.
{"property": "segregation of a dopant, solute or vacancy to a planar fault", "host": "Ag", "host_structure": "fcc", "fault": "top of the slip by 1/6[1 1 -2] on (1 1 1)", "guest": "Se on a site of Ag", "series": ["Guests on sites of Ag at the top of the slip by 1/6[1 1 -2] on (1 1 1) in fcc Ag"], "definition": "A segregation energy is that of the cell with the guest at a site, less that with it at the reference, 10.7 Å from the fault's middle. A negative one means that the fault binds the guest. The crystal has slipped by 0.52 of the vector, where its energy is highest, so a negative one lowers the barrier to slip.", "method": "r²SCAN, with plane waves and PAW, in a fixed periodic cell of 108 sites, in which the faults lie 21 Å apart and the guest 10.1 Å from its images. The learned potential PET-MAD, which knows no charge, relaxed 15 starts, with the guest or its neighbours pushed off each site. r²SCAN relaxed every atom, from each ideal site, keeping each start's symmetry, with each atomic plane's centre held sideways. The plane waves faded out smoothly about a cutoff of 450 eV, with Gaussian smearing of 0.2 eV, and energies are taken to zero width. It was relaxed on 4×4×1 k-points, and its energy is on 6×6×2. The DFT code's search for lower electronic states ran on each final structure, on the coarser mesh, and included magnetic ones. PBEsol and RPBE repeated the main sites as single points on r²SCAN's structures, at 330 and 330 eV. The structures were scaled by 0.988 for PBEsol and 1.026 for RPBE, which brings the pure host to that functional's own volume. There is no spin–orbit coupling, and no vibration or temperature. Neighbours are listed out to 3.54 Å, or to 1.22 times the nearest one's distance if that is more.", "known_errors": "These segregation energies haven't been checked against measurements. Wider or longer cells, or denser k-meshes, moved the energies of ten substitutional solutes in nonmagnetic elemental metals by 0.005 eV (5%) on average, and at most by 0.02. Larger cells weren't tried in compounds. A search with three times the starts and no symmetry changed one of 13 cases drawn at random, none of them an interstitial, by over 0.01 eV. That was Ni in TiN, by 0.06, which can leave its site in several directions. A metal's expansion is an estimate, corrected by the finer mesh's stress and a guessed stiffness, and can differ by 0.05 Å from its relaxed structure's.", "segregation_energy_on_the_site_nearest_the_fault's_middle_eV": {"r2SCAN": -0.089, "PBEsol": -0.102, "RPBE": -0.067}, "agreement": "The methods agree on the sign. They span 0.035, or 41% of their mean size.", "sites": [{"height_ang": -1.22, "segregation_energy_eV": {"r2SCAN": -0.089, "PBEsol": -0.102, "RPBE": -0.067}, "r2SCAN": {"without_the_guest": {"neighbours_ang": "2 Ag at 2.839, 9 Ag at 2.904, 1 Ag at 3.479, 1 Ag at 3.527", "bader_charge_e": 0.0}, "neighbours_ang": "2 Ag at 2.858, 4 Ag at 2.930, 1 Ag at 2.940, 4 Ag at 2.965, 1 Ag at 3.508", "move_off_the_site_ang": 0.03, "bader_charge_e": -0.52, "segregation_on_the_coarser_mesh_eV": -0.091}}, {"height_ang": -3.59, "segregation_energy_eV": {"r2SCAN": -0.009, "PBEsol": -0.02, "RPBE": -0.004}, "r2SCAN": {"without_the_guest": {"neighbours_ang": "12 Ag at 2.903", "bader_charge_e": 0.0}, "neighbours_ang": "6 Ag at 2.938, 6 Ag at 2.948", "move_off_the_site_ang": 0.0, "bader_charge_e": -0.51, "segregation_on_the_coarser_mesh_eV": -0.001}}, {"height_ang": -5.96, "segregation_energy_eV": {"r2SCAN": 0.002}, "r2SCAN": {"without_the_guest": {"neighbours_ang": "12 Ag at 2.903", "bader_charge_e": 0.0}, "neighbours_ang": "6 Ag at 2.939, 6 Ag at 2.947", "move_off_the_site_ang": 0.0, "bader_charge_e": -0.51, "segregation_on_the_coarser_mesh_eV": 0.002}}, {"height_ang": -8.33, "segregation_energy_eV": {"r2SCAN": 0.0}, "r2SCAN": {"without_the_guest": {"neighbours_ang": "12 Ag at 2.903", "bader_charge_e": 0.0}, "neighbours_ang": "6 Ag at 2.939, 6 Ag at 2.947", "move_off_the_site_ang": 0.0, "bader_charge_e": -0.51, "segregation_on_the_coarser_mesh_eV": 0.002}}, {"height_ang": -10.7, "role": "the reference", "stands_at_eV": 0.0, "r2SCAN": {"without_the_guest": {"neighbours_ang": "12 Ag at 2.903", "bader_charge_e": 0.0}, "neighbours_ang": "6 Ag at 2.939, 6 Ag at 2.947", "move_off_the_site_ang": 0.0, "bader_charge_e": -0.51}}], "change_in_the_fault's_energy_for_each_percent_of_those_sites_mJ_per_m2": {"about": "It's an estimate for dilute guests spread at random, with no segregation. One part sums the energies on the 6 atomic planes of Ag nearest the fault, and is uncertain by about 0.7, from the reference alone. The other is from the fault's own stress, as each per cent changes the lattice by +0.1%, taken as alike along all axes.", "r2SCAN": -3.5, "its_parts": {"from_the_sites": -4.2, "from_the_lattice": 0.7}}, "relaxation_volume_at_the_reference_from_the_cell's_pressure_r2SCAN_ang3": 5.2, "clean_fault_r2SCAN": {"energy_mJ_per_m2": 103, "expansion_along_the_normal_ang": 0.07, "volume_for_each_site_ang3": 17.36}, "perfect_crystal_r2SCAN": {"space_group": "Fm-3m (225)", "unstrained_cell_to_which_the_indices_refer": {"a_ang": 4.105, "b_ang": 4.105, "c_ang": 4.105, "alpha": 90.0, "beta": 90.0, "gamma": 90.0}, "bulk_modulus_at_fixed_shape_and_sites_GPa": 103}, "structures_r2SCAN": {"about": "The atoms are those nearest the guest, in Å from it, with z along the fault's normal.", "cell_ang": [[8.708, -5.028, 0.0], [0.0, 10.055, 0.0], [0.755, 0.436, 21.407]], "at_a_height_of_-1.22_ang": ["Se 0.000 0.000 0.000", "Ag 0.779 -1.232 2.458", "Ag -0.678 1.291 2.458", "Ag -1.465 -2.536 -0.015", "Ag -2.929 0.000 -0.015", "Ag 1.493 -2.523 -0.015", "Ag -1.438 2.554 -0.015", "Ag -1.446 -0.835 -2.419", "Ag 1.499 2.559 -0.017", "Ag 2.965 0.018 -0.017", "Ag 1.490 -0.832 -2.425", "Ag 0.024 1.706 -2.425", "Ag -2.162 -1.248 2.464", "Ag 2.264 1.307 2.455", "Ag 0.020 -3.347 -2.400", "Ag -2.889 1.691 -2.400", "Ag 2.931 1.692 -2.404", "Ag -0.679 -3.745 2.429", "Ag -3.583 1.284 2.429", "Ag 3.679 -1.227 2.430", "Ag 0.777 3.800 2.430", "Ag -0.682 -0.394 4.806", "Ag 2.221 -3.736 2.435", "Ag -2.125 3.791 2.435", "Ag -4.338 -2.505 -0.019", "Ag 0.026 -5.010 -0.018", "Ag -4.326 2.528 -0.018", "Ag -4.335 -0.824 -2.400", "Ag -2.881 -3.343 -2.400", "Ag 2.919 -3.339 -2.395"], "at_the_reference": ["Se 0.000 0.000 0.000", "Ag 1.469 2.545 0.001", "Ag 2.939 -0.001 0.001", "Ag -1.469 -2.545 -0.001", "Ag 1.469 -2.545 0.000", "Ag -2.939 0.001 -0.001", "Ag -1.469 2.545 0.000", "Ag 1.469 0.848 2.410", "Ag -1.469 -0.848 -2.410", "Ag 0.000 -1.696 2.410", "Ag 1.469 -0.848 -2.410", "Ag -1.469 0.848 2.410", "Ag 0.000 1.696 -2.410", "Ag 2.912 1.681 -2.385", "Ag -2.912 -1.681 2.385", "Ag 0.000 -3.362 -2.387", "Ag 2.912 -1.682 2.387", "Ag -2.912 1.681 -2.387", "Ag 0.000 3.362 2.387", "Ag 4.354 2.514 0.000", "Ag 0.000 5.028 0.000", "Ag -4.354 2.514 0.000", "Ag 2.899 3.352 2.379", "Ag -4.352 -0.835 -2.379", "Ag 4.352 0.835 2.379", "Ag -2.899 -3.352 -2.379", "Ag 1.454 -4.188 2.378", "Ag 2.900 -3.353 -2.378", "Ag -2.900 3.353 2.378", "Ag -1.454 4.188 -2.378"]}, "run_times": ["r²SCAN relaxation of the perfect crystal, in the DFT code (1 atoms): 11 s on 8 vCPUs (AMD EPYC).", "r²SCAN single points of the perfect crystal, in the DFT code (9 atoms): 43 s on 8 vCPUs (AMD EPYC).", "r²SCAN relaxations and single points along a slip, in the DFT code, 2 runs (9 atoms): 97 to 761 s each on 16 vCPUs (AMD EPYC).", "a search of a guest's sites and forms on the learned potential PET-MAD (108 atoms): 41 s on 16 vCPUs (AMD EPYC).", "r²SCAN runs of the wide cell without a guest, in the DFT code, 2 runs (108 atoms): 201 to 490 s each on 16 vCPUs (AMD EPYC, AMD EPYC 9755).", "r²SCAN relaxation and single point of a guest at one site, in the DFT code, 5 runs (108 atoms): 1,318 to 4,166 s each on 16 vCPUs (AMD EPYC, AMD EPYC 9755, Intel Xeon, Intel Xeon 6975P-C).", "PBEsol search for the perfect crystal's volume, in the DFT code (1 atoms): 5 s on 8 vCPUs (AMD EPYC).", "PBEsol single points on r²SCAN's structures, in the DFT code, 3 runs (108 atoms): 402 to 613 s each on 16 vCPUs (AMD EPYC, Intel Xeon).", "RPBE search for the perfect crystal's volume, in the DFT code (1 atoms): 6 s on 8 vCPUs (AMD EPYC).", "RPBE single points on r²SCAN's structures, in the DFT code, 3 runs (108 atoms): 253 to 468 s each on 16 vCPUs (AMD EPYC, Intel Xeon 6975P-C)."]}